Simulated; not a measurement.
{"formula": "Ba2VN3", "space_group": "Cmce", "property": "orbital make-up of the electronic states", "method": {"name": "r²SCAN, with Löwdin's projections of the states", "program": "our DFT code", "known_error": "In our tests on 61 crystals, our DFT code and VASP agreed within 0.05 eV on a centre and 1 point on a share nine times in ten, but another choice of orbitals often changes a share by 10 to 60% of itself, and typically moves a centre by 0.1 eV, or by 0.3 for an early metal's d and 0.7 for a metal's p."}, "notes": ["Our DFT code projects the states on free atoms' orbitals, made orthogonal by Löwdin's method, and our own script averages over energy, so counts and shares are approximate.", "A shell's centre is the mean energy of the middle 80% of its filled states, over all its element's atoms, and its marks are the means around their 10% and 90% points. Its count includes its share of the bonds, so a formally empty shell has one too.", "What a shell has below the lowest energy that is counted, as in the 2s bands of N, O and F, is left out, so its count can be short.", "Energies are from the valence-band top, and states are counted down to −12 eV, or −17 for Ba 5p. A shell may have gaps between its marks, so its centre is a mean and needn't be a level. Weight in a distant band can pull a mark far out, and the centre too.", "The shares of the highest filled and the lowest empty state are means over any states that are degenerate with them. Those within 0.3 eV can differ, since a flatter band nearby can outweigh that state.", "The rest of the states lies in shells that aren't named, such as most elements' outer s, or in no orbital, as between the atoms. Most metals' empty p shells aren't projected on, so their neighbours' counts and shares take in part of that weight.", "The empty d shell of Ba is projected on for the shares, and not for the counts.", "The d shell of Ba is wide enough to take in part of the neighbours' states, so its weight in the filled states can be too high.", "These states are calculated without spin–orbit coupling, which would split Ba 5p.", "The remaining notes are on the crystal's structure and ground state.", "The gap in r²SCAN is typically 20 to 30% too narrow, by our tests."], "caution": "The crystal's structure or ground state is in some doubt; see the notes after the results.", "structure": {"cell": {"a": 5.885, "b": 11.576, "c": 12.997}, "sites": [["Ba", "8f", 0, 0.0557, 0.1457], ["Ba", "8f", 0, 0.1411, 0.5775], ["V", "8f", 0, 0.245, 0.3321], ["N", "8e", 0.25, 0.277, 0.25], ["N", "8f", 0, 0.0961, 0.3658], ["N", "8f", 0, 0.1665, 0.9426]], "relaxed_in": "r²SCAN", "starting_structure": "a guess, made by putting other elements into a known structure and scaling its cell"}, "values": {"filled_shells": {"Ba 5p": {"electrons_per_atom": 5.9, "centre_eV": -12.09, "lower_mark_eV": -13.6, "upper_mark_eV": -11.0}, "V 3d": {"electrons_per_atom": 3.3, "centre_eV": -2.6, "lower_mark_eV": -4.4, "upper_mark_eV": -1.5}, "N 2p": {"electrons_per_atom": 4.4, "centre_eV": -1.82, "lower_mark_eV": -3.3, "upper_mark_eV": -0.4}}, "shares_within_0.3_eV_of_the_valence_band_top_percent": {"N 2p": 86, "Ba 5d": 8, "V 3d": 2, "the rest": 4}, "shares_within_0.3_eV_of_the_conduction_band_bottom_percent": {"V 3d": 63, "Ba 5d": 19, "N 2p": 13, "the rest": 5}, "shares_of_the_highest_filled_state_percent": {"N 2p": 91, "V 3d": 4, "Ba 5d": 3, "the rest": 3}, "shares_of_the_lowest_empty_state_percent": {"V 3d": 67, "Ba 5d": 19, "N 2p": 8, "the rest": 6}}, "ground_state": {"method": "r²SCAN", "program": "our DFT code", "energy_above_hull_meV_per_atom": 0, "magnetic_order": "none"}, "notes_on_the_results": {"notes": ["The highest energy at which Ba 5p holds most of the states is −10.73 eV, and the next band begins 7.20 eV above that.", "The remaining notes are on the crystal's structure and ground state.", "The crystal's relaxation began in space group C2/c with 24 atoms in the primitive cell, and ended within 0.03 Å of the higher symmetry of space group Cmce.", "Learned potentials relaxed some other structures of this formula and put them higher, and DFT didn't calculate them, so one may still be lower."]}, "run_times": {"this_property": ["Our DFT code, r²SCAN single point with density of states, 2 runs (24 atoms, 75 k-points, 605-point k-mesh for the density of states): 68 to 79 s each on 16 vCPUs (AMD EPYC).", "Of these, the runs added for the analysis of the shells (methods run: r²SCAN) used 21 vCPU-minutes.", "Of these, the runs added for the analysis of the band edges (methods run: r²SCAN) used 18 vCPU-minutes.", "A calculation may also rest on runs that weren't added for it."]}}